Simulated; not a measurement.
{"series": "Thermal ALD on Ir(111) from IrCl3", "what_changes": "the co-reactant", "about": "These values are gathered from the members' own records, and the series may have further members that aren't given here. A pair of members is compared in the methods that have both. The methods disagree on it if two put it in opposite orders, each by more than any stated margin, and it's otherwise too close to tell if one is within that margin. Signs are counted likewise. A percentage is null where the mean size is within the margin. Agreement between methods doesn't show that they're right.", "quantities": [{"quantity": "the lowest temperature at which the film grows, limited or not, in K", "methods_and_checks": ["Our own mean-field simulations of thermal ALD on one face of the film, every 25 °C from 50 to 650 °C, with rate constants from plane-wave DFT: rev-vdW-DF2's structures and vibrations, and each functional's single points. Doses are 10 Pa of the precursor for 2 s and 100 Pa of each co-reactant for 10 s. optB88-vdW is close kin to rev-vdW-DF2, and RPBE has no dispersion, which can give a molecule a false barrier to landing. The model has only the film's own surface and buries free carbon only where a quantity says so, so it can miss the decomposition that ends a real window. It assumes that by-products never return, so that an uphill cycle can run, that a dose of Si or B limits itself, and that just one layer of a compound film can react in a cycle, and mixes freely. It also assumes that H and a co-reactant's own species don't crowd the precursor's, though in DFT's layers they do. Many windows rest on that, so a note gives rev-vdW-DF2's value with shared crowding where it differs. Each cycle has its own list of steps, whose choice can change a carbon-bearing precursor's growth hundreds of times, and decide whether there is any. A full layer can jam, since a step's products need their whole size in it, which can give a false lack of growth. Growth can be very sensitive to those sizes: making one residue 7% smaller cut one cycle's a hundredfold, and giving fragments that differ only in H their own sizes, in place of one, moved some onsets by over 200 K, in several functionals alike. Growth counts as the film's where it's near its composition, the precursor doesn't go on depositing with its residues, and no one foreign solid stays favoured, with over one atom a nm² of its foreign elements on the face, through all the doses (in unlimited growth, the precursor's) of the last cycle, or of most of the last ones where they swing. One usually is after some dose, so a real film may be impure. Growth doesn't count as self-limited where a longer dose of the precursor, or of a co-reactant with Al or Zn, was found to raise the deposit steeply, to several layers. All four functionals put every checked deposition from a halide, a carbonyl or RuO4 too far uphill, by about half of its enthalpy's mean size, so a lack of growth, or etching, may be false even where they agree. This model missed our pass mark against published processes (70% of each outcome right, and temperatures within 50 K, better than guessing their median and 75% in order). So did an earlier version, whose cases guided its changes. It ran at its own doses, on flat faces, and is fitted to no case, but wasn't built blind to any. Growth counted, self-limited or not, at any temperature that the paper tried, unless one foreign solid stayed favoured. The figures are rev-vdW-DF2's. Its new cases are too few for a pass. Of 6 processes that grew the metal, it grew it in 3, but all of those are just old cases with one more dose. In 6 that grew an oxide or a nitride, it grew no metal, but nothing else either. For 7 precursors, its temperatures of decomposition were a mean 219 K from the published ones (42% of the absolute temperature; +162 K with its sign), or 120 K (23%; +40 K) if their carbon can become graphite, against 85 K for guessing their median. Many of the published ones are only upper bounds, and one is disputed. On the old cases, which are no test of the changes, it grew the metal in 19 of the 24 that did (RPBE in 4, and rev-vdW-DF2 in 2 if every adsorbate crowds every other), and wrongly in 3 of the 11 that didn't. It was off by 78 K (16%; +58 K) in 18 lowest reported temperatures of growth, against 47 K for guessing, and by 267 K (50%; +255 K) in 8 of decomposition, or 126 K (24%; +37 K) with graphite, against 86 K. Temperatures outside 50 to 650 °C count as those ends, and without graphite 9 of the 15 precursors didn't decompose below 650 °C. Most of the processes that grew the metal burn the ligands of Ru, Rh or Ir, and none confirms the model's growth from a chloride, or of a silicide or an aluminide. The model also missed our pass mark on published processes for Co, Cu, Ni, Pt, W and four nitrides, with no silicide or aluminide among them. They were listed beforehand, but the model was then changed after runs on closely related cycles, and a few weren't calculated. In rev-vdW-DF2 it grew the metal in 13 of 15 that did (7 if every adsorbate crowds every other, and 4 in RPBE), though two of those were only a Cu precursor's own decomposition. The count stayed at 13 until more of nitrogen's steps were added, which made it 14, but that came after these results had been seen, so the gain is no test. It grew the metal in just 2 of 12 more that had been set aside as poorer tests. It grew a conducting nitride in 2 of 10 that did, and only from 450 °C. Of 28 that gave an oxide, another nitride or nothing, it wrongly grew the conductor in 11 (4 with that crowding), and nothing in 14. With O₂ or O₃ as the only co-reactant, all 12 processes of Co, Cu, Ni and W really gave oxides, but it gave the metal in 7. It was off by a mean 122 K (23% of the absolute temperature; +89 K with its sign) in 11 lowest reported temperatures of growth, most of all on the nitrides, against 79 K for guessing their median. In 11 temperatures of decomposition, many only bounds and none on Cu or Ni, it was off by 264 K (51%; +264 K), or 135 K (26%; +84 K) with graphite, against 66 K. Those figures count as 650 °C the 2 that didn't grow below that, and the 7 that didn't decompose (1 with graphite)."], "members": [{"member": "(CH3)2NNH2", "note": "None up to 923 K in rev-vdW-DF2 and optB88-vdW. With shared crowding, 473 K. The cycles already deposit from 448 K in rev-vdW-DF2 (solid C), 448 K in r²SCAN+rVV10 (solid C) and 473 K in optB88-vdW (solid C), and only the favouring of that solid keeps this from counting. How much of it would form wasn't calculated. In rev-vdW-DF2, if it is as volatile as IrI3, IrCl3's dose is over 10,000 times its vapour pressure at 50 to 600 °C, so it would probably just condense there. The model doesn't let it, so any growth there may be false. Whether the film grows up to 400 °C in rev-vdW-DF2 is reversed if a metal atom can join or leave the film with one halogen, as at a kink.", "r²SCAN+rVV10": 548.0, "RPBE": 473.0}, {"member": "(CH3)3CNH2", "note": "In rev-vdW-DF2, if it is as volatile as IrI3, IrCl3's dose is over 10,000 times its vapour pressure at 50 to 600 °C, so it would probably just condense there. The model doesn't let it, so any growth there may be false.", "rev-vdW-DF2": 473.0, "r²SCAN+rVV10": 548.0, "optB88-vdW": 498.0, "RPBE": 473.0}, {"member": "AlH3(N(CH3)3)", "note": "None up to 923 K in r²SCAN+rVV10 and RPBE. With shared crowding, 473 K. The cycles already deposit from 473 K in r²SCAN+rVV10 (solid C), and only the favouring of that solid keeps this from counting. How much of it would form wasn't calculated. The model keeps such atoms on top, for another dose to remove, so a real film may be less pure, or that solid. No calculated solid limits how fast AlHCl2 can leave, so that volatility is assumed. That rate is an upper bound, and the pressure can be several powers of ten off, so any etching, onset or end of growth there is unsure. In rev-vdW-DF2, if it is as volatile as IrI3, IrCl3's dose is over 10,000 times its vapour pressure at 50 to 600 °C, so it would probably just condense there. The model doesn't let it, so any growth there may be false. At 275 to 325 °C in r²SCAN+rVV10; 200 °C in optB88-vdW the cycles don't settle, but swing, and their mean is given. Such swings need the model's uniform layer, and may not be real.", "rev-vdW-DF2": 398.0, "optB88-vdW": 398.0}, {"member": "B2H6", "note": "With shared crowding, 523 K. The cycles already deposit from 373 K in r²SCAN+rVV10 (solid B), 373 K in optB88-vdW (solid IrB) and 473 K in RPBE (solid IrB), and only the favouring of that solid keeps this from counting. How much of it would form wasn't calculated. The model keeps such atoms on top, for another dose to remove, so a real film may be less pure, or that solid. In rev-vdW-DF2, if it is as volatile as IrI3, IrCl3's dose is over 10,000 times its vapour pressure at 50 to 600 °C, so it would probably just condense there. The model doesn't let it, so any growth there may be false. Near or below the simulated amounts of B*, DFT's layers rebuild the face or react, so their saturation is unsure, and a real face may go on reacting.", "rev-vdW-DF2": 373.0, "r²SCAN+rVV10": 398.0, "optB88-vdW": 398.0, "RPBE": 498.0}, {"member": "CH3CH(CH3)OH", "note": "In rev-vdW-DF2, if it is as volatile as IrI3, IrCl3's dose is over 10,000 times its vapour pressure at 50 to 600 °C, so it would probably just condense there. The model doesn't let it, so any growth there may be false.", "rev-vdW-DF2": 473.0, "r²SCAN+rVV10": 548.0, "optB88-vdW": 498.0, "RPBE": 473.0}, {"member": "CH3CH2I and then H2", "note": "In rev-vdW-DF2, if it is as volatile as IrI3, IrCl3's dose is over 10,000 times its vapour pressure at 50 to 600 °C, so it would probably just condense there. The model doesn't let it, so any growth there may be false.", "rev-vdW-DF2": 373.0, "r²SCAN+rVV10": 373.0, "optB88-vdW": 373.0, "RPBE": 473.0}, {"member": "CH3CH2OH", "note": "In rev-vdW-DF2, if it is as volatile as IrI3, IrCl3's dose is over 10,000 times its vapour pressure at 50 to 600 °C, so it would probably just condense there. The model doesn't let it, so any growth there may be false.", "rev-vdW-DF2": 473.0, "r²SCAN+rVV10": 548.0, "optB88-vdW": 498.0, "RPBE": 473.0}, {"member": "CH3OH", "note": "In rev-vdW-DF2, if it is as volatile as IrI3, IrCl3's dose is over 10,000 times its vapour pressure at 50 to 600 °C, so it would probably just condense there. The model doesn't let it, so any growth there may be false.", "rev-vdW-DF2": 473.0, "r²SCAN+rVV10": 548.0, "optB88-vdW": 498.0, "RPBE": 473.0}, {"member": "H2", "note": "In rev-vdW-DF2, if it is as volatile as IrI3, IrCl3's dose is over 10,000 times its vapour pressure at 50 to 600 °C, so it would probably just condense there. The model doesn't let it, so any growth there may be false.", "rev-vdW-DF2": 373.0, "r²SCAN+rVV10": 373.0, "optB88-vdW": 373.0, "RPBE": 473.0}, {"member": "H2O", "note": "The cycles already deposit from 498 K in rev-vdW-DF2 (solid IrO2), 573 K in r²SCAN+rVV10 (solid IrO2) and 523 K in optB88-vdW (solid IrO2), and only the favouring of that solid keeps this from counting. How much of it would form wasn't calculated. In rev-vdW-DF2, if it is as volatile as IrI3, IrCl3's dose is over 10,000 times its vapour pressure at 50 to 600 °C, so it would probably just condense there. The model doesn't let it, so any growth there may be false. Whether the film grows up to 400 °C in rev-vdW-DF2 is reversed if a metal atom can join or leave the film with one halogen, as at a kink.", "rev-vdW-DF2": 698.0, "r²SCAN+rVV10": 798.0, "optB88-vdW": 673.0, "RPBE": 473.0}, {"member": "HCHO", "note": "With shared crowding, 473 K. The model keeps such atoms on top, for another dose to remove, so a real film may be less pure, or that solid. In rev-vdW-DF2, if it is as volatile as IrI3, IrCl3's dose is over 10,000 times its vapour pressure at 50 to 600 °C, so it would probably just condense there. The model doesn't let it, so any growth there may be false.", "rev-vdW-DF2": 373.0, "r²SCAN+rVV10": 398.0, "optB88-vdW": 373.0, "RPBE": 473.0}, {"member": "HCOOH", "note": "In rev-vdW-DF2, if it is as volatile as IrI3, IrCl3's dose is over 10,000 times its vapour pressure at 50 to 600 °C, so it would probably just condense there. The model doesn't let it, so any growth there may be false.", "rev-vdW-DF2": 423.0, "r²SCAN+rVV10": 448.0, "optB88-vdW": 398.0, "RPBE": 473.0}, {"member": "HI and then H2", "note": "In rev-vdW-DF2, if it is as volatile as IrI3, IrCl3's dose is over 10,000 times its vapour pressure at 50 to 600 °C, so it would probably just condense there. The model doesn't let it, so any growth there may be false.", "rev-vdW-DF2": 373.0, "r²SCAN+rVV10": 373.0, "optB88-vdW": 373.0, "RPBE": 473.0}, {"member": "N2H4", "note": "With shared crowding, 423 K. In rev-vdW-DF2, if it is as volatile as IrI3, IrCl3's dose is over 10,000 times its vapour pressure at 50 to 600 °C, so it would probably just condense there. The model doesn't let it, so any growth there may be false. Near or below the simulated amounts of NH*, DFT's layers rebuild the face or react, so their saturation is unsure, and a real face may go on reacting.", "rev-vdW-DF2": 373.0, "r²SCAN+rVV10": 398.0, "optB88-vdW": 373.0, "RPBE": 473.0}, {"member": "NH3", "note": "In rev-vdW-DF2, if it is as volatile as IrI3, IrCl3's dose is over 10,000 times its vapour pressure at 50 to 600 °C, so it would probably just condense there. The model doesn't let it, so any growth there may be false.", "rev-vdW-DF2": 473.0, "r²SCAN+rVV10": 523.0, "optB88-vdW": 473.0, "RPBE": 473.0}, {"member": "NH3 and then H2", "note": "In rev-vdW-DF2, if it is as volatile as IrI3, IrCl3's dose is over 10,000 times its vapour pressure at 50 to 600 °C, so it would probably just condense there. The model doesn't let it, so any growth there may be false.", "rev-vdW-DF2": 373.0, "r²SCAN+rVV10": 373.0, "optB88-vdW": 373.0, "RPBE": 473.0}, {"member": "O2", "note": "None up to 923 K in RPBE. The cycles already deposit from 523 K in rev-vdW-DF2 (solid IrO2), 573 K in r²SCAN+rVV10 (solid IrO2) and 523 K in optB88-vdW (solid IrO2), and only the favouring of that solid keeps this from counting. How much of it would form wasn't calculated. IrO2 or IrO3 leaves as fast as its vapour pressure in the model allows at 325 to 650 °C in rev-vdW-DF2; 500 to 650 °C in r²SCAN+rVV10; 325 to 650 °C in optB88-vdW. That rate is an upper bound, and the pressure can be several powers of ten off, so any etching, onset or end of growth there is unsure. In rev-vdW-DF2, if it is as volatile as IrI3, IrCl3's dose is over 10,000 times its vapour pressure at 50 to 600 °C, so it would probably just condense there. The model doesn't let it, so any growth there may be false. Up to 400 °C the film is etched as IrO3 in only some functionals (100 to 400 °C in RPBE), so that may be their error. At 100 °C that gas's vapour pressure is about 1e-16 Pa in rev-vdW-DF2, 1e-25 Pa in r²SCAN+rVV10, 1e-17 Pa in optB88-vdW and 1e3 Pa in RPBE.", "rev-vdW-DF2": 673.0, "r²SCAN+rVV10": 798.0, "optB88-vdW": 673.0}, {"member": "O2 and then CH3OH", "note": "None up to 923 K in rev-vdW-DF2, r²SCAN+rVV10, optB88-vdW and RPBE. The cycles already deposit from 523 K in rev-vdW-DF2 (solid IrO2), 573 K in r²SCAN+rVV10 (solid IrO2) and 523 K in optB88-vdW (solid IrO2), and only the favouring of that solid keeps this from counting. How much of it would form wasn't calculated. IrO2 or IrO3 leaves as fast as its vapour pressure in the model allows at 325 to 650 °C in rev-vdW-DF2; 500 to 650 °C in r²SCAN+rVV10; 325 to 650 °C in optB88-vdW. That rate is an upper bound, and the pressure can be several powers of ten off, so any etching, onset or end of growth there is unsure. In rev-vdW-DF2, if it is as volatile as IrI3, IrCl3's dose is over 10,000 times its vapour pressure at 50 to 600 °C, so it would probably just condense there. The model doesn't let it, so any growth there may be false. Up to 400 °C the film is etched as IrO3 in only some functionals (100 to 400 °C in RPBE), so that may be their error. At 100 °C that gas's vapour pressure is about 1e-16 Pa in rev-vdW-DF2, 1e-25 Pa in r²SCAN+rVV10, 1e-17 Pa in optB88-vdW and 1e3 Pa in RPBE."}, {"member": "O2 and then H2", "note": "None up to 923 K in RPBE. The model keeps such atoms on top, for another dose to remove, so a real film may be less pure, or that solid. IrO2 or IrO3 leaves as fast as its vapour pressure in the model allows at 325 to 650 °C in rev-vdW-DF2; 500 to 650 °C in r²SCAN+rVV10; 325 to 650 °C in optB88-vdW. That rate is an upper bound, and the pressure can be several powers of ten off, so any etching, onset or end of growth there is unsure. In rev-vdW-DF2, if it is as volatile as IrI3, IrCl3's dose is over 10,000 times its vapour pressure at 50 to 600 °C, so it would probably just condense there. The model doesn't let it, so any growth there may be false.", "rev-vdW-DF2": 373.0, "r²SCAN+rVV10": 373.0, "optB88-vdW": 498.0}, {"member": "O2 and then NH3", "note": "None up to 923 K in RPBE. With shared crowding, 523 K. The cycles already deposit from 498 K in rev-vdW-DF2 (solid IrO2) and 498 K in optB88-vdW (solid IrO2), and only the favouring of that solid keeps this from counting. How much of it would form wasn't calculated. IrO2 or IrO3 leaves as fast as its vapour pressure in the model allows at 325 to 650 °C in rev-vdW-DF2; 500 to 650 °C in r²SCAN+rVV10; 325 to 650 °C in optB88-vdW. That rate is an upper bound, and the pressure can be several powers of ten off, so any etching, onset or end of growth there is unsure. In rev-vdW-DF2, if it is as volatile as IrI3, IrCl3's dose is over 10,000 times its vapour pressure at 50 to 600 °C, so it would probably just condense there. The model doesn't let it, so any growth there may be false. Up to 400 °C the film is etched as IrO3 in only some functionals (100 to 400 °C in RPBE), so that may be their error. At 100 °C that gas's vapour pressure is about 1e-16 Pa in rev-vdW-DF2, 1e-25 Pa in r²SCAN+rVV10, 1e-17 Pa in optB88-vdW and 1e3 Pa in RPBE.", "rev-vdW-DF2": 573.0, "r²SCAN+rVV10": 498.0, "optB88-vdW": 548.0}, {"member": "Si2H6", "note": "With shared crowding, 548 K. The cycles already deposit from 373 K in rev-vdW-DF2 (solid Ir4Si5), 373 K in r²SCAN+rVV10 (solid Ir3Si4), 373 K in optB88-vdW (solid Ir4Si5) and 473 K in RPBE (solid Ir3Si4), and only the favouring of that solid keeps this from counting. How much of it would form wasn't calculated. The model keeps such atoms on top, for another dose to remove, so a real film may be less pure, or that solid. In rev-vdW-DF2, if it is as volatile as IrI3, IrCl3's dose is over 10,000 times its vapour pressure at 50 to 600 °C, so it would probably just condense there. The model doesn't let it, so any growth there may be false.", "rev-vdW-DF2": 448.0, "r²SCAN+rVV10": 498.0, "optB88-vdW": 448.0, "RPBE": 573.0}, {"member": "SiH(CH3)3", "note": "None up to 923 K in optB88-vdW. With shared crowding, 473 K. The cycles already deposit from 398 K in rev-vdW-DF2 (solid C), 423 K in r²SCAN+rVV10 (solid C) and 398 K in optB88-vdW (solid C), and only the favouring of that solid keeps this from counting. How much of it would form wasn't calculated. The model keeps such atoms on top, for another dose to remove, so a real film may be less pure, or that solid. In rev-vdW-DF2, if it is as volatile as IrI3, IrCl3's dose is over 10,000 times its vapour pressure at 50 to 600 °C, so it would probably just condense there. The model doesn't let it, so any growth there may be false. Whether the film grows up to 400 °C in rev-vdW-DF2 is reversed if a metal atom can join or leave the film with one halogen, as at a kink.", "rev-vdW-DF2": 498.0, "r²SCAN+rVV10": 523.0, "RPBE": 473.0}, {"member": "SiH4", "note": "With shared crowding, 548 K. The cycles already deposit from 373 K in rev-vdW-DF2 (solid Ir3Si5), 373 K in r²SCAN+rVV10 (solid Ir3Si5), 373 K in optB88-vdW (solid Ir3Si5) and 473 K in RPBE (solid Ir3Si4), and only the favouring of that solid keeps this from counting. How much of it would form wasn't calculated. The model keeps such atoms on top, for another dose to remove, so a real film may be less pure, or that solid. In rev-vdW-DF2, if it is as volatile as IrI3, IrCl3's dose is over 10,000 times its vapour pressure at 50 to 600 °C, so it would probably just condense there. The model doesn't let it, so any growth there may be false.", "rev-vdW-DF2": 448.0, "r²SCAN+rVV10": 498.0, "optB88-vdW": 448.0, "RPBE": 573.0}, {"member": "Zn(C2H5)2", "note": "None up to 923 K in r²SCAN+rVV10. The cycles already deposit from 373 K in rev-vdW-DF2 (solid C), 923 K in r²SCAN+rVV10 (solid C) and 373 K in optB88-vdW (solid C), and only the favouring of that solid keeps this from counting. How much of it would form wasn't calculated. The model keeps such atoms on top, for another dose to remove, so a real film may be less pure, or that solid. Zn or ZnCl2 leaves as fast as its vapour pressure in the model allows at 150 to 650 °C in r²SCAN+rVV10. That rate is an upper bound, and the pressure can be several powers of ten off, so any etching, onset or end of growth there is unsure. In rev-vdW-DF2, if it is as volatile as IrI3, IrCl3's dose is over 10,000 times its vapour pressure at 50 to 600 °C, so it would probably just condense there. The model doesn't let it, so any growth there may be false. Whether the film grows up to 400 °C in rev-vdW-DF2 is reversed if a metal atom can join or leave the film with one halogen, as at a kink.", "rev-vdW-DF2": 473.0, "optB88-vdW": 523.0, "RPBE": 473.0}, {"member": "chd", "note": "None up to 923 K in rev-vdW-DF2 and r²SCAN+rVV10. With shared crowding, 473 K. The cycles already deposit from 523 K in rev-vdW-DF2 (solid C) and 598 K in r²SCAN+rVV10 (solid C), and only the favouring of that solid keeps this from counting. How much of it would form wasn't calculated. In rev-vdW-DF2, if it is as volatile as IrI3, IrCl3's dose is over 10,000 times its vapour pressure at 50 to 600 °C, so it would probably just condense there. The model doesn't let it, so any growth there may be false. Whether the film grows up to 400 °C in rev-vdW-DF2 is reversed if a metal atom can join or leave the film with one halogen, as at a kink.", "optB88-vdW": 473.0, "RPBE": 473.0}], "agreement": {"all methods but RPBE": {"on_each_member's_sign": {"agree": 22, "disagree": 0}, "on_each_pair's_order": {"agree": 129, "disagree": 7, "too_close_to_tell": 93}}, "all methods": {"on_each_member's_sign": {"agree": 24, "disagree": 0}, "on_each_pair's_order": {"agree": 56, "disagree": 23, "too_close_to_tell": 185}}, "optB88-vdW against rev-vdW-DF2": {"on_each_member's_sign": {"agree": 21, "disagree": 0}, "on_each_pair's_order": {"disagree": 3, "too_close_to_tell": 82}, "mean_difference": 10.7, "mean_absolute_difference_as_percent_of_the_mean_size": 4.0, "mean_absolute_difference_in_changes_between_members_as_percent_of_their_mean_size": 30.6}, "r²SCAN+rVV10 against rev-vdW-DF2": {"on_each_member's_sign": {"agree": 20, "disagree": 0}, "on_each_pair's_order": {"agree": 123, "disagree": 4, "too_close_to_tell": 63}, "mean_difference": 36.2, "mean_absolute_difference_as_percent_of_the_mean_size": 9.6, "mean_absolute_difference_in_changes_between_members_as_percent_of_their_mean_size": 49.2}, "RPBE against rev-vdW-DF2": {"on_each_member's_sign": {"agree": 18, "disagree": 0}, "on_each_pair's_order": {"agree": 14, "disagree": 4, "too_close_to_tell": 135}, "mean_difference": 43.1, "mean_absolute_difference_as_percent_of_the_mean_size": 16.0, "mean_absolute_difference_in_changes_between_members_as_percent_of_their_mean_size": 111.0}}}, {"quantity": "the width of the film's window of self-limited growth up to 400 °C, in K (25 for each temperature in it)", "methods_and_checks": ["Our own mean-field simulations of thermal ALD on one face of the film, every 25 °C from 50 to 650 °C, with rate constants from plane-wave DFT: rev-vdW-DF2's structures and vibrations, and each functional's single points. Doses are 10 Pa of the precursor for 2 s and 100 Pa of each co-reactant for 10 s. optB88-vdW is close kin to rev-vdW-DF2, and RPBE has no dispersion, which can give a molecule a false barrier to landing. The model has only the film's own surface and buries free carbon only where a quantity says so, so it can miss the decomposition that ends a real window. It assumes that by-products never return, so that an uphill cycle can run, that a dose of Si or B limits itself, and that just one layer of a compound film can react in a cycle, and mixes freely. It also assumes that H and a co-reactant's own species don't crowd the precursor's, though in DFT's layers they do. Many windows rest on that, so a note gives rev-vdW-DF2's value with shared crowding where it differs. Each cycle has its own list of steps, whose choice can change a carbon-bearing precursor's growth hundreds of times, and decide whether there is any. A full layer can jam, since a step's products need their whole size in it, which can give a false lack of growth. Growth can be very sensitive to those sizes: making one residue 7% smaller cut one cycle's a hundredfold, and giving fragments that differ only in H their own sizes, in place of one, moved some onsets by over 200 K, in several functionals alike. Growth counts as the film's where it's near its composition, the precursor doesn't go on depositing with its residues, and no one foreign solid stays favoured, with over one atom a nm² of its foreign elements on the face, through all the doses (in unlimited growth, the precursor's) of the last cycle, or of most of the last ones where they swing. One usually is after some dose, so a real film may be impure. Growth doesn't count as self-limited where a longer dose of the precursor, or of a co-reactant with Al or Zn, was found to raise the deposit steeply, to several layers. All four functionals put every checked deposition from a halide, a carbonyl or RuO4 too far uphill, by about half of its enthalpy's mean size, so a lack of growth, or etching, may be false even where they agree. This model missed our pass mark against published processes (70% of each outcome right, and temperatures within 50 K, better than guessing their median and 75% in order). So did an earlier version, whose cases guided its changes. It ran at its own doses, on flat faces, and is fitted to no case, but wasn't built blind to any. Growth counted, self-limited or not, at any temperature that the paper tried, unless one foreign solid stayed favoured. The figures are rev-vdW-DF2's. Its new cases are too few for a pass. Of 6 processes that grew the metal, it grew it in 3, but all of those are just old cases with one more dose. In 6 that grew an oxide or a nitride, it grew no metal, but nothing else either. For 7 precursors, its temperatures of decomposition were a mean 219 K from the published ones (42% of the absolute temperature; +162 K with its sign), or 120 K (23%; +40 K) if their carbon can become graphite, against 85 K for guessing their median. Many of the published ones are only upper bounds, and one is disputed. On the old cases, which are no test of the changes, it grew the metal in 19 of the 24 that did (RPBE in 4, and rev-vdW-DF2 in 2 if every adsorbate crowds every other), and wrongly in 3 of the 11 that didn't. It was off by 78 K (16%; +58 K) in 18 lowest reported temperatures of growth, against 47 K for guessing, and by 267 K (50%; +255 K) in 8 of decomposition, or 126 K (24%; +37 K) with graphite, against 86 K. Temperatures outside 50 to 650 °C count as those ends, and without graphite 9 of the 15 precursors didn't decompose below 650 °C. Most of the processes that grew the metal burn the ligands of Ru, Rh or Ir, and none confirms the model's growth from a chloride, or of a silicide or an aluminide. The model also missed our pass mark on published processes for Co, Cu, Ni, Pt, W and four nitrides, with no silicide or aluminide among them. They were listed beforehand, but the model was then changed after runs on closely related cycles, and a few weren't calculated. In rev-vdW-DF2 it grew the metal in 13 of 15 that did (7 if every adsorbate crowds every other, and 4 in RPBE), though two of those were only a Cu precursor's own decomposition. The count stayed at 13 until more of nitrogen's steps were added, which made it 14, but that came after these results had been seen, so the gain is no test. It grew the metal in just 2 of 12 more that had been set aside as poorer tests. It grew a conducting nitride in 2 of 10 that did, and only from 450 °C. Of 28 that gave an oxide, another nitride or nothing, it wrongly grew the conductor in 11 (4 with that crowding), and nothing in 14. With O₂ or O₃ as the only co-reactant, all 12 processes of Co, Cu, Ni and W really gave oxides, but it gave the metal in 7. It was off by a mean 122 K (23% of the absolute temperature; +89 K with its sign) in 11 lowest reported temperatures of growth, most of all on the nitrides, against 79 K for guessing their median. In 11 temperatures of decomposition, many only bounds and none on Cu or Ni, it was off by 264 K (51%; +264 K), or 135 K (26%; +84 K) with graphite, against 66 K. Those figures count as 650 °C the 2 that didn't grow below that, and the 7 that didn't decompose (1 with graphite)."], "members": [{"member": "(CH3)2NNH2", "note": "In rev-vdW-DF2, if it is as volatile as IrI3, IrCl3's dose is over 10,000 times its vapour pressure at 50 to 600 °C, so it would probably just condense there. The model doesn't let it, so any growth there may be false. Whether the film grows up to 400 °C in rev-vdW-DF2 is reversed if a metal atom can join or leave the film with one halogen, as at a kink.", "rev-vdW-DF2": 0.0, "r²SCAN+rVV10": 0.0, "optB88-vdW": 0.0, "RPBE": 0.0}, {"member": "(CH3)3CNH2", "note": "In rev-vdW-DF2, if it is as volatile as IrI3, IrCl3's dose is over 10,000 times its vapour pressure at 50 to 600 °C, so it would probably just condense there. The model doesn't let it, so any growth there may be false.", "rev-vdW-DF2": 0.0, "r²SCAN+rVV10": 0.0, "optB88-vdW": 0.0, "RPBE": 0.0}, {"member": "AlH3(N(CH3)3)", "note": "The model keeps such atoms on top, for another dose to remove, so a real film may be less pure, or that solid. No calculated solid limits how fast AlHCl2 can leave, so that volatility is assumed. That rate is an upper bound, and the pressure can be several powers of ten off, so any etching, onset or end of growth there is unsure. In rev-vdW-DF2, if it is as volatile as IrI3, IrCl3's dose is over 10,000 times its vapour pressure at 50 to 600 °C, so it would probably just condense there. The model doesn't let it, so any growth there may be false. At 275 to 325 °C in r²SCAN+rVV10; 200 °C in optB88-vdW the cycles don't settle, but swing, and their mean is given. Such swings need the model's uniform layer, and may not be real.", "r²SCAN+rVV10": 0.0, "optB88-vdW": 0.0, "RPBE": 0.0}, {"member": "B2H6", "note": "With shared crowding, 25 K. The model keeps such atoms on top, for another dose to remove, so a real film may be less pure, or that solid. In rev-vdW-DF2, if it is as volatile as IrI3, IrCl3's dose is over 10,000 times its vapour pressure at 50 to 600 °C, so it would probably just condense there. The model doesn't let it, so any growth there may be false. Near or below the simulated amounts of B*, DFT's layers rebuild the face or react, so their saturation is unsure, and a real face may go on reacting.", "RPBE": 0.0}, {"member": "CH3CH(CH3)OH", "note": "In rev-vdW-DF2, if it is as volatile as IrI3, IrCl3's dose is over 10,000 times its vapour pressure at 50 to 600 °C, so it would probably just condense there. The model doesn't let it, so any growth there may be false.", "rev-vdW-DF2": 0.0, "r²SCAN+rVV10": 0.0, "optB88-vdW": 0.0, "RPBE": 0.0}, {"member": "CH3CH2I and then H2", "note": "In rev-vdW-DF2, if it is as volatile as IrI3, IrCl3's dose is over 10,000 times its vapour pressure at 50 to 600 °C, so it would probably just condense there. The model doesn't let it, so any growth there may be false.", "rev-vdW-DF2": 150.0, "r²SCAN+rVV10": 200.0, "optB88-vdW": 150.0}, {"member": "CH3CH2OH", "note": "In rev-vdW-DF2, if it is as volatile as IrI3, IrCl3's dose is over 10,000 times its vapour pressure at 50 to 600 °C, so it would probably just condense there. The model doesn't let it, so any growth there may be false.", "rev-vdW-DF2": 0.0, "r²SCAN+rVV10": 0.0, "optB88-vdW": 0.0, "RPBE": 0.0}, {"member": "CH3OH", "note": "In rev-vdW-DF2, if it is as volatile as IrI3, IrCl3's dose is over 10,000 times its vapour pressure at 50 to 600 °C, so it would probably just condense there. The model doesn't let it, so any growth there may be false.", "rev-vdW-DF2": 0.0, "r²SCAN+rVV10": 0.0, "optB88-vdW": 0.0, "RPBE": 0.0}, {"member": "H2", "note": "In rev-vdW-DF2, if it is as volatile as IrI3, IrCl3's dose is over 10,000 times its vapour pressure at 50 to 600 °C, so it would probably just condense there. The model doesn't let it, so any growth there may be false.", "rev-vdW-DF2": 150.0, "r²SCAN+rVV10": 200.0, "optB88-vdW": 150.0, "RPBE": 0.0}, {"member": "H2O", "note": "In rev-vdW-DF2, if it is as volatile as IrI3, IrCl3's dose is over 10,000 times its vapour pressure at 50 to 600 °C, so it would probably just condense there. The model doesn't let it, so any growth there may be false. Whether the film grows up to 400 °C in rev-vdW-DF2 is reversed if a metal atom can join or leave the film with one halogen, as at a kink.", "rev-vdW-DF2": 0.0, "r²SCAN+rVV10": 0.0, "optB88-vdW": 0.0, "RPBE": 0.0}, {"member": "HCHO", "note": "With shared crowding, 50 K. The model keeps such atoms on top, for another dose to remove, so a real film may be less pure, or that solid. In rev-vdW-DF2, if it is as volatile as IrI3, IrCl3's dose is over 10,000 times its vapour pressure at 50 to 600 °C, so it would probably just condense there. The model doesn't let it, so any growth there may be false.", "rev-vdW-DF2": 150.0, "optB88-vdW": 150.0, "RPBE": 0.0}, {"member": "HCOOH", "note": "In rev-vdW-DF2, if it is as volatile as IrI3, IrCl3's dose is over 10,000 times its vapour pressure at 50 to 600 °C, so it would probably just condense there. The model doesn't let it, so any growth there may be false.", "rev-vdW-DF2": 100.0, "RPBE": 0.0}, {"member": "HI and then H2", "note": "In rev-vdW-DF2, if it is as volatile as IrI3, IrCl3's dose is over 10,000 times its vapour pressure at 50 to 600 °C, so it would probably just condense there. The model doesn't let it, so any growth there may be false.", "rev-vdW-DF2": 150.0, "r²SCAN+rVV10": 200.0, "optB88-vdW": 150.0}, {"member": "N2H4", "note": "With shared crowding, 100 K. In rev-vdW-DF2, if it is as volatile as IrI3, IrCl3's dose is over 10,000 times its vapour pressure at 50 to 600 °C, so it would probably just condense there. The model doesn't let it, so any growth there may be false. Near or below the simulated amounts of NH*, DFT's layers rebuild the face or react, so their saturation is unsure, and a real face may go on reacting.", "rev-vdW-DF2": 150.0, "optB88-vdW": 150.0, "RPBE": 0.0}, {"member": "NH3", "note": "In rev-vdW-DF2, if it is as volatile as IrI3, IrCl3's dose is over 10,000 times its vapour pressure at 50 to 600 °C, so it would probably just condense there. The model doesn't let it, so any growth there may be false.", "rev-vdW-DF2": 0.0, "r²SCAN+rVV10": 0.0, "optB88-vdW": 0.0, "RPBE": 0.0}, {"member": "NH3 and then H2", "note": "In rev-vdW-DF2, if it is as volatile as IrI3, IrCl3's dose is over 10,000 times its vapour pressure at 50 to 600 °C, so it would probably just condense there. The model doesn't let it, so any growth there may be false.", "rev-vdW-DF2": 150.0, "r²SCAN+rVV10": 200.0, "optB88-vdW": 150.0}, {"member": "O2", "note": "IrO2 or IrO3 leaves as fast as its vapour pressure in the model allows at 325 to 650 °C in rev-vdW-DF2; 500 to 650 °C in r²SCAN+rVV10; 325 to 650 °C in optB88-vdW. That rate is an upper bound, and the pressure can be several powers of ten off, so any etching, onset or end of growth there is unsure. In rev-vdW-DF2, if it is as volatile as IrI3, IrCl3's dose is over 10,000 times its vapour pressure at 50 to 600 °C, so it would probably just condense there. The model doesn't let it, so any growth there may be false. Up to 400 °C the film is etched as IrO3 in only some functionals (100 to 400 °C in RPBE), so that may be their error. At 100 °C that gas's vapour pressure is about 1e-16 Pa in rev-vdW-DF2, 1e-25 Pa in r²SCAN+rVV10, 1e-17 Pa in optB88-vdW and 1e3 Pa in RPBE.", "rev-vdW-DF2": 0.0, "r²SCAN+rVV10": 0.0, "optB88-vdW": 0.0, "RPBE": 0.0}, {"member": "O2 and then CH3OH", "note": "IrO2 or IrO3 leaves as fast as its vapour pressure in the model allows at 325 to 650 °C in rev-vdW-DF2; 500 to 650 °C in r²SCAN+rVV10; 325 to 650 °C in optB88-vdW. That rate is an upper bound, and the pressure can be several powers of ten off, so any etching, onset or end of growth there is unsure. In rev-vdW-DF2, if it is as volatile as IrI3, IrCl3's dose is over 10,000 times its vapour pressure at 50 to 600 °C, so it would probably just condense there. The model doesn't let it, so any growth there may be false. Up to 400 °C the film is etched as IrO3 in only some functionals (100 to 400 °C in RPBE), so that may be their error. At 100 °C that gas's vapour pressure is about 1e-16 Pa in rev-vdW-DF2, 1e-25 Pa in r²SCAN+rVV10, 1e-17 Pa in optB88-vdW and 1e3 Pa in RPBE.", "rev-vdW-DF2": 0.0, "r²SCAN+rVV10": 0.0, "optB88-vdW": 0.0, "RPBE": 0.0}, {"member": "O2 and then H2", "note": "The model keeps such atoms on top, for another dose to remove, so a real film may be less pure, or that solid. IrO2 or IrO3 leaves as fast as its vapour pressure in the model allows at 325 to 650 °C in rev-vdW-DF2; 500 to 650 °C in r²SCAN+rVV10; 325 to 650 °C in optB88-vdW. That rate is an upper bound, and the pressure can be several powers of ten off, so any etching, onset or end of growth there is unsure. In rev-vdW-DF2, if it is as volatile as IrI3, IrCl3's dose is over 10,000 times its vapour pressure at 50 to 600 °C, so it would probably just condense there. The model doesn't let it, so any growth there may be false.", "r²SCAN+rVV10": 200.0, "optB88-vdW": 0.0, "RPBE": 0.0}, {"member": "O2 and then NH3", "note": "IrO2 or IrO3 leaves as fast as its vapour pressure in the model allows at 325 to 650 °C in rev-vdW-DF2; 500 to 650 °C in r²SCAN+rVV10; 325 to 650 °C in optB88-vdW. That rate is an upper bound, and the pressure can be several powers of ten off, so any etching, onset or end of growth there is unsure. In rev-vdW-DF2, if it is as volatile as IrI3, IrCl3's dose is over 10,000 times its vapour pressure at 50 to 600 °C, so it would probably just condense there. The model doesn't let it, so any growth there may be false. Up to 400 °C the film is etched as IrO3 in only some functionals (100 to 400 °C in RPBE), so that may be their error. At 100 °C that gas's vapour pressure is about 1e-16 Pa in rev-vdW-DF2, 1e-25 Pa in r²SCAN+rVV10, 1e-17 Pa in optB88-vdW and 1e3 Pa in RPBE.", "rev-vdW-DF2": 0.0, "optB88-vdW": 0.0, "RPBE": 0.0}, {"member": "Si2H6", "note": "With shared crowding, 0 K. The model keeps such atoms on top, for another dose to remove, so a real film may be less pure, or that solid. In rev-vdW-DF2, if it is as volatile as IrI3, IrCl3's dose is over 10,000 times its vapour pressure at 50 to 600 °C, so it would probably just condense there. The model doesn't let it, so any growth there may be false.", "rev-vdW-DF2": 100.0, "optB88-vdW": 100.0, "RPBE": 0.0}, {"member": "SiH(CH3)3", "note": "With shared crowding, 0 K. The model keeps such atoms on top, for another dose to remove, so a real film may be less pure, or that solid. In rev-vdW-DF2, if it is as volatile as IrI3, IrCl3's dose is over 10,000 times its vapour pressure at 50 to 600 °C, so it would probably just condense there. The model doesn't let it, so any growth there may be false. Whether the film grows up to 400 °C in rev-vdW-DF2 is reversed if a metal atom can join or leave the film with one halogen, as at a kink.", "optB88-vdW": 0.0, "RPBE": 0.0}, {"member": "SiH4", "note": "With shared crowding, 0 K. The model keeps such atoms on top, for another dose to remove, so a real film may be less pure, or that solid. In rev-vdW-DF2, if it is as volatile as IrI3, IrCl3's dose is over 10,000 times its vapour pressure at 50 to 600 °C, so it would probably just condense there. The model doesn't let it, so any growth there may be false.", "rev-vdW-DF2": 100.0, "optB88-vdW": 100.0, "RPBE": 0.0}, {"member": "Zn(C2H5)2", "note": "With shared crowding, 0 K. The model keeps such atoms on top, for another dose to remove, so a real film may be less pure, or that solid. Zn or ZnCl2 leaves as fast as its vapour pressure in the model allows at 150 to 650 °C in r²SCAN+rVV10. That rate is an upper bound, and the pressure can be several powers of ten off, so any etching, onset or end of growth there is unsure. In rev-vdW-DF2, if it is as volatile as IrI3, IrCl3's dose is over 10,000 times its vapour pressure at 50 to 600 °C, so it would probably just condense there. The model doesn't let it, so any growth there may be false. Whether the film grows up to 400 °C in rev-vdW-DF2 is reversed if a metal atom can join or leave the film with one halogen, as at a kink.", "r²SCAN+rVV10": 0.0, "RPBE": 0.0}, {"member": "chd", "note": "In rev-vdW-DF2, if it is as volatile as IrI3, IrCl3's dose is over 10,000 times its vapour pressure at 50 to 600 °C, so it would probably just condense there. The model doesn't let it, so any growth there may be false. Whether the film grows up to 400 °C in rev-vdW-DF2 is reversed if a metal atom can join or leave the film with one halogen, as at a kink.", "rev-vdW-DF2": 0.0, "r²SCAN+rVV10": 0.0, "optB88-vdW": 0.0, "RPBE": 0.0}]}]}